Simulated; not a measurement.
{"series": "Bi clusters on bare MgO(100)", "what_changes": "the number of atoms", "about": "These values are gathered from the members' own records, and the series may have further members that aren't given here. A pair of members is compared in the methods that have both. The methods disagree on it if two put it in opposite orders, each by more than any stated margin, and it's otherwise too close to tell if one is within that margin. Signs are counted likewise. A percentage is null where the mean size is within the margin. Agreement between methods doesn't show that they're right.", "quantities": [{"quantity": "binding of the last atom, against a lone adatom, in eV", "methods_and_checks": ["Slab DFT in our DFT code, on the lowest flat and heaped clusters that a search with learned potentials and DFT found. Each semilocal method relaxed those, and any hybrid's or VASP's values are single points. A positive binding is a gain. One that breaks or much stretches a bond of the slab counts as reacted, and is used only where no other was found, or where most clusters react. A cluster is heaped if an atom sits on top of others, or stands over 1.2 Å above one and clearly further from the slab, so an upright one counts. Any other is called flat, and can be tilted, puckered or even three-dimensional. Either may be a saddle. This method missed our own marks against measurements. In r²SCAN+rVV10, dimers' binding on metals had a median error of 47% (0.09 eV; always guessing the measured median gives 34%), too strong in 6 of 14, with the right sign in 10 of 11 changes over 0.1 eV. Lone atoms' binding, nearly all on metals, had a median error of 26% (0.53 eV; always guessing the measured median gives 15%), too strong in 21 of 26, with the right sign in 48 of 62 changes over 0.1 eV. Whether the flat cluster of six is the lower gave the observed wetting in 50 of 59 pairs, and wrongly said 'wets' in 9 and 'does not wet' in 0, while guessing that metals alone are wetted gets 50. No nitride, silica or passivated face was among these. The search can miss a form's lowest cluster, and the slab, its mesh or a sheet's cell can be too small. A search of twice the effort from another seed, on 25 random pairs whose surface mostly stays intact, ended over 0.1 eV lower for 8 of 129 structures and as much higher for 1 (by at most 1.2 eV, or 11% of that one's binding against free atoms). It found 6 forms that the first hadn't, and missed 3. With a denser mesh (and a metal one layer thicker) or a wider sheet, the binding per atom of 12 clusters of four against free atoms moved by at most 0.09 eV (2%). Heaped less flat moved by at most 0.11 eV (10% of its mean size), but for one case whose new search missed the lowest heap, by 2.0 eV."], "members": [{"member": "2 atoms", "r²SCAN+rVV10": 2.1, "PBEsol": 2.47, "rev-vdW-DF2": 2.44, "HSE06+D3(BJ)": 2.05}, {"member": "3 atoms", "note": "Its flat form's atoms differ in height by 0.8 Å, so that form isn't a level layer.", "r²SCAN+rVV10": 2.17, "PBEsol": 2.28, "rev-vdW-DF2": 2.12}, {"member": "4 atoms", "r²SCAN+rVV10": 2.76, "PBEsol": 3.13, "rev-vdW-DF2": 2.96}, {"member": "5 atoms", "note": "Its flat form's atoms differ in height by 0.9 Å, so that form isn't a level layer.", "r²SCAN+rVV10": 1.13, "PBEsol": 1.23, "rev-vdW-DF2": 1.21}, {"member": "6 atoms", "note": "Its flat form's atoms differ in height by 0.8 Å, so that form isn't a level layer.", "r²SCAN+rVV10": 2.12, "PBEsol": 2.47, "rev-vdW-DF2": 2.31}], "agreement": {"margin": 0.05, "all methods": {"on_each_member's_sign": {"agree": 5, "disagree": 0}, "on_each_pair's_order": {"agree": 7, "disagree": 1, "too_close_to_tell": 2}}, "PBEsol against r²SCAN+rVV10": {"on_each_member's_sign": {"agree": 5, "disagree": 0}, "on_each_pair's_order": {"agree": 7, "disagree": 1, "too_close_to_tell": 2}, "mean_difference": 0.26, "mean_absolute_difference_as_percent_of_the_mean_size": 12.6, "mean_absolute_difference_in_changes_between_members_as_percent_of_their_mean_size": 24.0}, "rev-vdW-DF2 against r²SCAN+rVV10": {"on_each_member's_sign": {"agree": 5, "disagree": 0}, "on_each_pair's_order": {"agree": 7, "disagree": 1, "too_close_to_tell": 2}, "mean_difference": 0.152, "mean_absolute_difference_as_percent_of_the_mean_size": 8.4, "mean_absolute_difference_in_changes_between_members_as_percent_of_their_mean_size": 27.0}}}, {"quantity": "heaped less flat, for the whole cluster (positive if flat is lower), in eV", "methods_and_checks": ["Slab DFT in our DFT code, on the lowest flat and heaped clusters that a search with learned potentials and DFT found. Each semilocal method relaxed those, and any hybrid's or VASP's values are single points. A positive binding is a gain. One that breaks or much stretches a bond of the slab counts as reacted, and is used only where no other was found, or where most clusters react. A cluster is heaped if an atom sits on top of others, or stands over 1.2 Å above one and clearly further from the slab, so an upright one counts. Any other is called flat, and can be tilted, puckered or even three-dimensional. Either may be a saddle. This method missed our own marks against measurements. In r²SCAN+rVV10, dimers' binding on metals had a median error of 47% (0.09 eV; always guessing the measured median gives 34%), too strong in 6 of 14, with the right sign in 10 of 11 changes over 0.1 eV. Lone atoms' binding, nearly all on metals, had a median error of 26% (0.53 eV; always guessing the measured median gives 15%), too strong in 21 of 26, with the right sign in 48 of 62 changes over 0.1 eV. Whether the flat cluster of six is the lower gave the observed wetting in 50 of 59 pairs, and wrongly said 'wets' in 9 and 'does not wet' in 0, while guessing that metals alone are wetted gets 50. No nitride, silica or passivated face was among these. The search can miss a form's lowest cluster, and the slab, its mesh or a sheet's cell can be too small. A search of twice the effort from another seed, on 25 random pairs whose surface mostly stays intact, ended over 0.1 eV lower for 8 of 129 structures and as much higher for 1 (by at most 1.2 eV, or 11% of that one's binding against free atoms). It found 6 forms that the first hadn't, and missed 3. With a denser mesh (and a metal one layer thicker) or a wider sheet, the binding per atom of 12 clusters of four against free atoms moved by at most 0.09 eV (2%). Heaped less flat moved by at most 0.11 eV (10% of its mean size), but for one case whose new search missed the lowest heap, by 2.0 eV."], "members": [{"member": "3 atoms", "note": "Its flat form's atoms differ in height by 0.8 Å, so that form isn't a level layer.", "r²SCAN+rVV10": 0.48, "rev-vdW-DF2": 0.43}, {"member": "4 atoms", "r²SCAN+rVV10": -1.37, "PBEsol": -1.7, "rev-vdW-DF2": -1.54, "HSE06+D3(BJ)": -1.35}, {"member": "5 atoms", "note": "Its flat form's atoms differ in height by 0.9 Å, so that form isn't a level layer.", "r²SCAN+rVV10": -0.68, "PBEsol": -0.76, "rev-vdW-DF2": -0.65}, {"member": "6 atoms", "note": "Its flat form's atoms differ in height by 0.8 Å, so that form isn't a level layer.", "r²SCAN+rVV10": -1.56, "PBEsol": -1.68, "rev-vdW-DF2": -1.55, "HSE06+D3(BJ)": -1.46}], "agreement": {"margin": 0.05, "all methods": {"on_each_member's_sign": {"agree": 4, "disagree": 0}, "on_each_pair's_order": {"agree": 5, "disagree": 0, "too_close_to_tell": 1}}, "rev-vdW-DF2 against r²SCAN+rVV10": {"on_each_member's_sign": {"agree": 4, "disagree": 0}, "on_each_pair's_order": {"agree": 5, "disagree": 0, "too_close_to_tell": 1}, "mean_difference": -0.045, "mean_absolute_difference_as_percent_of_the_mean_size": 6.4, "mean_absolute_difference_in_changes_between_members_as_percent_of_their_mean_size": 9.7}, "PBEsol against r²SCAN+rVV10": {"on_each_member's_sign": {"agree": 3, "disagree": 0}, "on_each_pair's_order": {"agree": 2, "disagree": 0, "too_close_to_tell": 1}, "mean_difference": -0.177, "mean_absolute_difference_as_percent_of_the_mean_size": 14.7, "mean_absolute_difference_in_changes_between_members_as_percent_of_their_mean_size": 28.4}, "HSE06+D3(BJ) against r²SCAN+rVV10": {"on_each_member's_sign": {"agree": 2, "disagree": 0}, "on_each_pair's_order": {"agree": 1, "disagree": 0}, "mean_difference": 0.06, "mean_absolute_difference_as_percent_of_the_mean_size": 4.1, "mean_absolute_difference_in_changes_between_members_as_percent_of_their_mean_size": 42.1}}}]}